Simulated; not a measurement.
{"material": "Fddd Ag₂SO₄(011) on Fd-3m ZnGa₂O₄(110)", "family": "junctions of semiconductors and insulators", "design": {"substrate": "ZnGa2O4", "film": "Ag2SO4", "fit": 1}, "method": "One abrupt interface between two stoichiometric slabs in vacuum, at 0 K, with the film strained to the substrate. Indices are on the axes of each space group's standard setting. Each crystal was relaxed beforehand in r²SCAN+rVV10 in VASP. The learned potential PET-MAD ranked its faces and endings, and with D3 chose the arrangement, and but for magnetic metals and some other magnets set the film's thinning and inner displacements and each slab's far face, which DFT holds as they are. r²SCAN+rVV10 in our DFT code (PAW, 480 eV, dipole correction) relaxed up to 6 Å on each side of the interface, and the same atoms of each slab alone, for up to three pairs of endings. The values are those of the pair with the highest work of separation less the cost of its two cuts, which is the potential's less what the bare slabs gain in DFT. Band edges are those of the unstrained bulk crystals in HSE06, plus any spin–orbit shift from r²SCAN in VASP, lined up by the atoms' potentials in each slab's middle, and followed to the interface along any field there.", "check_against_measurements": {"summary": "The valence offsets were compared with published measurements on 103 pairs, whatever face was measured, and the conduction offsets on 40, many of them derived from measured gaps. They were 0.91 and 0.93 eV off (root mean square). Half of the valence offsets were within 0.38 eV, but 19 missed by over 1 eV, and the worst by 3.9 eV. Sorted afterwards, those with a face that is said to be made neutral by a partly filled plane, or with a warning of a field, did no better than predicting no change, and those with a gap of over 6 eV were about 1.2 eV off. The work and the dipole are unchecked. About a fifth of the library was added after this comparison: most of its magnets, ordered alloys and semimetals, every crystal of over 24 atoms, and those with Pr, Nd or a noble gas.", "properties": {"valence offset": {"bar": "missed, with a mean error in a change of 0.92 eV, against a bar of 0.35 and 1.76 for predicting no change", "least_change_taken_as_resolved": "0.95 eV"}, "conduction offset": {"bar": "missed, with a mean error in a change of 0.70 eV, against a bar of 0.35 and 1.42 for predicting no change", "least_change_taken_as_resolved": "0.95 eV"}}}, "known_limit": "Our DFT code often warns that a k-mesh, which is shifted off Γ, lacks the crystal's symmetry. For 107 bulk crystals with that warning, the HSE06 gaps were within 0.1 eV of VASP's. Its effect on the slabs is untested.", "warnings": ["Nothing tests how far the two crystals would react in time, or whether this interface could be grown. Other faces, endings or oxygen contents can give very different values."], "caution": "Some of these results are doubtful; see the notes after them.", "substrate": {"formula": "ZnGa2O4", "space_group": "Fd-3m", "lattice_lengths_A": [8.322, 8.322, 8.322], "face": "(110)", "cells_in_the_ending": 1, "outer_planes_before_relaxing": "GaO₂, Zn₂Ga₂O₄ at 1.6 Å, Ga₂O₄ at 3.1 Å (the cut goes through a plane of Ga₂O₄, and leaves it partly filled, with GaO₂)", "on_the_relaxed_bare_face": "each element's outermost atom lies at a depth of 0.0 Å for O, 0.4 Å for Ga and 1.4 Å for Zn", "hse06_gap_eV": 4.42, "r2scan_rvv10_gap_without_spin_orbit_coupling_eV": 3.2, "spin_orbit_coupling_included": true, "bare_ionisation_energy_eV": 8.62, "bare_electron_affinity_eV": 4.2}, "film": {"formula": "Ag2SO4", "space_group": "Fddd", "lattice_lengths_A": [5.774, 10.155, 12.617], "face": "(011)", "cells_in_the_ending": 1, "outer_planes_before_relaxing": "Ag₂O₂, S₂O₄ at 1.4 Å, Ag₂O₂ at 2.8 Å", "on_the_relaxed_bare_face": "each element's outermost atom lies at a depth of 0.0 Å for O, 0.4 Å for Ag and 1.1 Å for S", "note": "The lattice lengths are the unstrained crystal's, and the bare levels the strained film's.", "hse06_gap_eV": 3.16, "r2scan_rvv10_gap_without_spin_orbit_coupling_eV": 1.77, "spin_orbit_coupling_included": true, "bare_ionisation_energy_eV": 7.12, "bare_electron_affinity_eV": 3.95}, "fit": "1 cell of Ag₂SO₄(011) on 1 of ZnGa₂O₄(110), with [100] along [1-10], in 49.0 Å² and 168 atoms; the film is strained by +2.8% and +1.9% in the plane and −4.5% along its normal", "values": {"valence_offset_eV": 1.19, "conduction_offset_eV": -0.07, "work_of_separation_J_per_m2": 1.11, "shortest_distance_across_A": 2.08, "interface_dipole_eV": -0.31, "alignment": "between types I and II, as the two conduction edges are nearly level"}, "standard_errors": {}, "definitions": {"valence_offset_eV": "The film's valence edge less the substrate's.", "conduction_offset_eV": "The film's conduction edge less the substrate's.", "work_of_separation_J_per_m2": "The energy to part the interface into two relaxed slabs, with the film still strained.", "shortest_distance_across_A": "The shortest distance between an atom of the substrate and one of the film.", "interface_dipole_eV": "How far joining raises the film's levels against the substrate's, from where a common vacuum level puts them."}, "search": ["the learned potential PET-MAD, with D3's dispersion, relaxed 32 placings, and has a work of separation of 1.07 J/m² for this one", "ZnGa₂O₄ ends, before relaxing and in one cell of its face, in GaO₂, Zn₂Ga₂O₄ at 1.6 Å, Ga₂O₄ at 3.1 Å (the cut goes through a plane of Ga₂O₄, and leaves it partly filled, with GaO₂)", "Ag₂SO₄ ends, before relaxing and in one cell of its face, in Ag₂O₂, S₂O₄ at 1.4 Å, Ag₂O₂ at 2.8 Å"], "other_endings": [], "bonding": "shortest distance across 2.08 Å (O–Ga, the film's atom first); contacts within 1.17 times their covalent radii and 0.7 Å of both atoms' shortest: O–Ga 6.1 per nm² at 2.08–2.19 Å, Ag–O 6.1 per nm² at 2.33–2.35 Å, Ag–Zn 6.1 per nm² at 2.65–3.05 Å", "structure": {"cell_A": [[5.885, 0.0, 0.0], [0.0, 8.322, 0.0], [0.0, 0.0, 53.76]], "symbols": "O Ga O Zn Zn Ga Ga O O O O O O Ga Ga O O Zn Zn Ga Ga O O O O O O Ga Ga O O Zn Zn Ga Ga O O O O O O Ga Ga O O Zn Zn Ga Ga O O O O O O Ga Ga O O Zn Zn Ga Ga O O O O O O Ga Ga O O Zn Zn Ga Ga O O O O O O Ga Ga O O Zn Zn Ga Ga O O O O O Ga O Ag Ag O O O O S S O O O O Ag Ag Ag Ag O O O O S S O O O O Ag Ag Ag Ag O O O O S S O O O O Ag Ag Ag Ag O O O O S S O O O O Ag Ag Ag Ag O O O O S S O O O O Ag Ag", "substrate_atoms": 98, "positions_from_the_learned_potential_A": [[2.95, 4.87, 7.21], [2.95, 3.18, 7.64], [2.94, 1.29, 7.59], [2.94, 6.18, 8.61], [5.88, 3.94, 9.22], [1.6, 0.92, 9.0], [4.28, 0.91, 9.0], [4.34, 2.92, 8.97], [4.46, 7.41, 8.92], [1.55, 2.93, 8.96], [1.43, 7.41, 8.92], [2.94, 1.16, 10.37], [0.0, 0.96, 10.1], [0.0, 7.22, 10.18], [2.94, 3.12, 10.45], [2.94, 5.07, 10.48], [0.0, 5.3, 10.49], [5.88, 2.03, 11.81], [2.94, 8.23, 11.89], [4.4, 5.24, 11.83], [1.49, 5.24, 11.83], [1.31, 7.18, 11.82], [1.58, 3.22, 11.85], [4.57, 7.18, 11.82], [4.31, 3.22, 11.85], [0.0, 5.3, 13.16], [2.94, 5.11, 13.16], [2.94, 3.12, 13.3], [0.0, 7.28, 13.3], [0.0, 0.95, 13.43], [2.94, 1.14, 13.43], [2.94, 6.24, 14.77], [0.0, 4.16, 14.77], [1.47, 1.04, 14.77], [4.41, 1.04, 14.77], [4.28, 3.03, 14.77], [4.55, 7.38, 14.77], [1.61, 3.03, 14.77], [1.34, 7.38, 14.77], [2.94, 1.14, 16.1], [0.0, 0.95, 16.1], [0.0, 7.28, 16.24], [2.94, 3.12, 16.24], [2.94, 5.11, 16.37], [0.0, 5.3, 16.37], [0.0, 2.08, 17.71], [2.94, 0.0, 17.71], [4.41, 5.2, 17.71], [1.47, 5.2, 17.71], [1.34, 7.19, 17.71], [1.61, 3.22, 17.71], [4.55, 7.19, 17.71], [4.28, 3.22, 17.71], [0.0, 5.3, 19.05], [2.94, 5.11, 19.05], [2.94, 3.12, 19.18], [0.0, 7.28, 19.18], [0.0, 0.95, 19.31], [2.94, 1.14, 19.31], [2.94, 6.24, 20.65], [0.0, 4.16, 20.65], [1.47, 1.04, 20.65], [4.41, 1.04, 20.65], [4.28, 3.03, 20.65], [4.55, 7.38, 20.65], [1.61, 3.03, 20.65], [1.34, 7.38, 20.65], [2.94, 1.14, 21.99], [0.0, 0.95, 21.99], [0.0, 7.28, 22.12], [2.94, 3.12, 22.12], [2.94, 5.11, 22.26], [0.0, 5.3, 22.26], [0.0, 2.03, 23.6], [2.94, 8.29, 23.58], [4.4, 5.23, 23.58], [1.47, 5.23, 23.57], [1.31, 7.2, 23.62], [1.58, 3.22, 23.57], [4.56, 7.19, 23.6], [4.29, 3.21, 23.59], [5.88, 5.3, 24.93], [2.93, 5.08, 24.9], [2.94, 3.09, 25.01], [5.86, 7.3, 25.16], [5.88, 1.0, 25.32], [2.92, 1.14, 25.16], [2.84, 6.19, 26.52], [5.85, 3.88, 26.17], [1.53, 0.96, 26.54], [4.33, 0.99, 26.56], [4.26, 2.97, 26.52], [4.41, 7.42, 26.47], [1.6, 3.01, 26.45], [1.33, 7.39, 26.55], [2.94, 1.25, 27.89], [2.83, 3.24, 27.92], [3.15, 5.03, 28.1], [3.8, 5.39, 46.14], [2.06, 1.24, 46.15], [5.78, 6.21, 46.55], [0.07, 2.06, 46.54], [4.14, 0.7, 45.63], [1.71, 4.86, 45.63], [0.84, 6.06, 45.43], [5.02, 1.9, 45.42], [1.72, 7.26, 45.33], [4.15, 3.1, 45.29], [5.78, 1.73, 44.14], [0.09, 5.91, 44.14], [1.97, 3.16, 43.98], [3.89, 7.32, 43.98], [0.81, 8.21, 42.98], [5.08, 4.06, 42.98], [2.82, 1.26, 42.76], [3.07, 5.42, 42.76], [1.37, 4.09, 41.68], [4.53, 8.25, 41.68], [3.68, 1.14, 41.55], [2.21, 5.3, 41.55], [4.52, 2.37, 41.41], [1.38, 6.52, 41.41], [3.06, 5.19, 40.34], [2.83, 1.03, 40.34], [5.13, 6.45, 40.23], [0.76, 2.29, 40.23], [3.7, 3.27, 39.09], [2.19, 7.43, 39.09], [5.77, 4.52, 38.98], [0.12, 0.36, 38.98], [4.31, 7.36, 37.91], [1.58, 3.2, 37.91], [0.74, 4.42, 37.77], [5.15, 0.25, 37.77], [1.58, 5.64, 37.64], [4.32, 1.47, 37.63], [0.12, 0.14, 36.56], [5.78, 4.3, 36.56], [2.19, 1.4, 36.46], [3.7, 5.56, 36.45], [0.76, 6.54, 35.31], [5.13, 2.38, 35.31], [2.83, 7.8, 35.21], [3.06, 3.63, 35.21], [1.37, 2.31, 34.13], [4.53, 6.47, 34.13], [3.68, 7.69, 34.0], [2.21, 3.52, 34.0], [4.52, 0.59, 33.86], [1.38, 4.74, 33.86], [3.05, 3.37, 32.77], [2.84, 7.59, 32.78], [5.17, 4.26, 33.05], [0.72, 0.65, 32.68], [3.42, 1.15, 31.24], [2.39, 5.51, 31.25], [4.96, 2.42, 29.94], [0.3, 6.84, 31.95], [4.63, 5.27, 30.98], [1.07, 1.03, 30.32], [0.36, 1.97, 29.41], [5.46, 6.47, 30.73], [1.24, 3.16, 29.18], [4.64, 7.57, 30.18], [0.64, 6.09, 29.71], [0.12, 1.26, 28.08], [2.5, 7.48, 29.05], [5.32, 5.82, 27.85]], "relaxed_positions_A": [[2.95, 4.87, 7.21], [2.95, 3.18, 7.64], [2.94, 1.29, 7.59], [2.94, 6.18, 8.61], [5.88, 3.94, 9.22], [1.6, 0.92, 9.0], [4.28, 0.91, 9.0], [4.34, 2.92, 8.97], [4.46, 7.41, 8.92], [1.55, 2.93, 8.96], [1.43, 7.41, 8.92], [2.94, 1.16, 10.37], [0.0, 0.96, 10.1], [0.0, 7.22, 10.18], [2.94, 3.12, 10.45], [2.94, 5.07, 10.48], [0.0, 5.3, 10.49], [5.88, 2.03, 11.81], [2.94, 8.23, 11.89], [4.4, 5.24, 11.83], [1.49, 5.24, 11.83], [1.31, 7.18, 11.82], [1.58, 3.22, 11.85], [4.57, 7.18, 11.82], [4.31, 3.22, 11.85], [0.0, 5.3, 13.16], [2.94, 5.11, 13.16], [2.94, 3.12, 13.3], [0.0, 7.28, 13.3], [0.0, 0.95, 13.43], [2.94, 1.14, 13.43], [2.94, 6.24, 14.77], [0.0, 4.16, 14.77], [1.47, 1.04, 14.77], [4.41, 1.04, 14.77], [4.28, 3.03, 14.77], [4.55, 7.38, 14.77], [1.61, 3.03, 14.77], [1.34, 7.38, 14.77], [2.94, 1.14, 16.1], [0.0, 0.95, 16.1], [0.0, 7.28, 16.24], [2.94, 3.12, 16.24], [2.94, 5.11, 16.37], [0.0, 5.3, 16.37], [0.0, 2.08, 17.71], [2.94, 0.0, 17.71], [4.41, 5.2, 17.71], [1.47, 5.2, 17.71], [1.34, 7.19, 17.71], [1.61, 3.22, 17.71], [4.55, 7.19, 17.71], [4.28, 3.22, 17.71], [0.0, 5.3, 19.05], [2.94, 5.11, 19.05], [2.94, 3.12, 19.18], [0.0, 7.28, 19.18], [0.0, 0.95, 19.31], [2.94, 1.14, 19.31], [2.94, 6.24, 20.65], [0.0, 4.16, 20.65], [1.47, 1.04, 20.65], [4.41, 1.04, 20.65], [4.28, 3.03, 20.65], [4.55, 7.38, 20.65], [1.61, 3.03, 20.65], [1.34, 7.38, 20.65], [2.94, 1.14, 21.99], [0.0, 0.95, 21.99], [0.0, 7.28, 22.12], [2.94, 3.12, 22.12], [2.94, 5.11, 22.26], [0.0, 5.3, 22.26], [0.0, 2.04, 23.61], [2.94, 8.28, 23.58], [4.4, 5.22, 23.58], [1.47, 5.22, 23.58], [1.31, 7.19, 23.61], [1.59, 3.21, 23.56], [4.56, 7.19, 23.59], [4.3, 3.21, 23.58], [5.87, 5.3, 24.92], [2.93, 5.08, 24.91], [2.94, 3.09, 24.99], [5.85, 7.28, 25.16], [5.87, 0.97, 25.29], [2.93, 1.13, 25.15], [2.84, 6.18, 26.57], [5.84, 3.93, 26.24], [1.51, 0.95, 26.52], [4.34, 0.97, 26.56], [4.26, 2.97, 26.49], [4.42, 7.41, 26.47], [1.59, 3.02, 26.41], [1.33, 7.38, 26.54], [2.92, 1.25, 27.87], [2.82, 3.21, 27.88], [3.17, 4.98, 28.14], [3.84, 5.44, 46.11], [2.09, 1.29, 46.12], [5.81, 6.26, 46.52], [0.11, 2.11, 46.52], [4.18, 0.75, 45.6], [1.74, 4.91, 45.6], [0.88, 6.11, 45.4], [5.06, 1.95, 45.39], [1.75, 7.31, 45.3], [4.19, 3.15, 45.26], [5.81, 1.78, 44.11], [0.13, 5.96, 44.11], [2.0, 3.2, 43.95], [3.92, 7.37, 43.95], [0.84, 8.26, 42.95], [5.12, 4.1, 42.95], [2.86, 1.31, 42.73], [3.1, 5.47, 42.73], [1.41, 4.13, 41.65], [4.56, 8.3, 41.65], [3.72, 1.19, 41.52], [2.25, 5.35, 41.52], [4.55, 2.41, 41.39], [1.41, 6.57, 41.38], [3.1, 5.24, 40.31], [2.87, 1.08, 40.31], [5.17, 6.5, 40.2], [0.79, 2.33, 40.2], [3.74, 3.32, 39.06], [2.23, 7.48, 39.06], [5.81, 4.57, 38.95], [0.16, 0.41, 38.95], [4.35, 7.41, 37.88], [1.62, 3.25, 37.88], [0.77, 4.47, 37.74], [5.19, 0.3, 37.74], [1.61, 5.69, 37.61], [4.35, 1.52, 37.6], [0.16, 0.19, 36.53], [5.81, 4.35, 36.53], [2.23, 1.45, 36.43], [3.74, 5.61, 36.42], [0.8, 6.59, 35.28], [5.17, 2.43, 35.28], [2.86, 7.85, 35.18], [3.1, 3.68, 35.18], [1.41, 2.36, 34.1], [4.56, 6.52, 34.1], [3.72, 7.74, 33.97], [2.25, 3.57, 33.97], [4.55, 0.64, 33.83], [1.41, 4.79, 33.83], [3.09, 3.42, 32.74], [2.89, 7.63, 32.74], [5.19, 4.34, 33.11], [0.85, 0.73, 32.63], [3.63, 1.2, 31.43], [2.59, 5.05, 30.62], [4.83, 2.42, 29.81], [0.31, 6.95, 31.99], [4.82, 5.24, 30.97], [0.98, 1.13, 30.27], [0.26, 2.0, 29.34], [5.56, 6.51, 30.76], [1.11, 3.21, 29.06], [4.68, 7.54, 30.15], [0.78, 6.21, 29.75], [0.07, 1.24, 28.02], [2.55, 7.68, 29.21], [5.33, 5.87, 27.96]], "largest_force_eV_per_A": 0.035}, "notes_on_the_results": {"warnings": ["ZnGa₂O₄'s bare levels, and so the dipole, are those of its partly filled plane, and may be far from a real surface's. So may the line-up, where the crystals hardly bond.", "The joined cell has rearranged, moving an atom of Ag in Ag₂SO₄ by 2.7 Å, and another search could end elsewhere."]}, "run_times": ["structure search with the learned potential PET-MAD and D3 (168 atoms): 672 s on 16 vCPUs (AMD EPYC).", "r²SCAN+rVV10 potentials and edges of a bulk crystal in our DFT code, 2 runs (14 atoms): 4 to 7 s each on 16 vCPUs (AMD EPYC).", "HSE06 band edges of a bulk crystal in our DFT code, 2 runs (14 atoms): 18 to 24 s each on 16 vCPUs (AMD EPYC, Intel Xeon).", "r²SCAN+rVV10 relaxation of a slab in our DFT code, 3 runs (70 to 168 atoms): 74 to 1,119 s each on 16 vCPUs (AMD EPYC).", "r²SCAN+rVV10 single point of a slab in our DFT code, 3 runs (70 to 168 atoms): 36 to 362 s each on 16 vCPUs (AMD EPYC, Intel Xeon)."]}